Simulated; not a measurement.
{"formula": "La5Mg8Sn8", "space_group": "C2/m", "property": "plasma frequency and Fermi velocity", "method": {"name": "r²SCAN", "program": "The DFT code and BoltzTraP2 26.3.1", "known_error": "In our tests on 28 metals, its plasma frequencies missed the measured ones by 13% in the median and were mostly too high, most of all in the magnets Fe and FeSn, at 1.7 and 2.6 times the measured."}, "notes": ["BoltzTraP2 interpolated the bands from 1986 irreducible k-points. The sums over the Fermi surface are at 300 K, without spin–orbit coupling. The plasma frequency is Drude's, unscreened. All electrons are taken to have one mean free path λ, which isn't calculated. Correlations that make electrons heavier are left out."], "values": {"plasma_frequency_eV": 1.38, "rms_fermi_velocity_1e5_m_per_s": 2.52, "resistivity_times_mean_free_path_1e-16_ohm_m2": 72.2, "lowest_plasma_frequency_eV": 1.05, "highest_plasma_frequency_eV": 1.78, "resistivity_times_mean_free_path_along_best_axis_1e-16_ohm_m2": 47.4, "resistivity_times_mean_free_path_along_worst_axis_1e-16_ohm_m2": 126}, "structure": {"cell": {"a": 17.597, "b": 4.818, "c": 14.045, "beta": 92.59}, "sites": [["La", "2a", 0, 0, 0], ["La", "4i", 0.3939, 0, 0.2497], ["La", "4i", 0.4036, 0, 0.5651], ["Mg", "4i", 0.0724, 0, 0.2522], ["Mg", "4i", 0.2007, 0, 0.5675], ["Mg", "4i", 0.2844, 0, 0.7692], ["Mg", "4i", 0.319, 0, 0.9935], ["Sn", "4i", 0.0389, 0, 0.5938], ["Sn", "4i", 0.1629, 0, 0.8931], ["Sn", "4i", 0.2243, 0, 0.3618], ["Sn", "4i", 0.4385, 0, 0.8496]], "relaxed_in": "r²SCAN", "starting_structure": "a guess, made by putting other elements into another crystal's structure, and relaxing or resizing it with learned potentials"}, "ground_state": {"method": "r²SCAN", "program": "dft", "energy_above_hull_meV_per_atom": 1, "magnetic_order": "none"}, "notes_on_the_results": {"notes": ["The plasma frequency is 1.78 eV along b, 1.20 at 3° from [10−1] and 1.05 at 15° from [101], with a root mean square of 1.38. On their own k-mesh, these sums have 0.33 states per eV and atom at the Fermi level.", "The resistivity times λ is 47.4 × 10⁻¹⁶ Ω m² along b, 79.9 along [10−1] and 126 at 12° from [101], with a harmonic mean of 72.2."]}, "run_times": {"this_property": ["r²SCAN single point with band energies, 10 runs (21 atoms, 96 k-points): from 29 s (bands at 43 k-points) to 3.1 min (bands at 993 k-points) on 16 vCPUs (AMD EPYC), summing to 20 min.", "BoltzTraP2, band interpolation and Boltzmann transport, 5 runs (21 atoms): from 2 s (6 bands, 43 irreducible k-points) to 26 s (7 bands, 1,986 irreducible k-points) on 4 vCPUs (AMD EPYC), summing to 39 s.", "Together these used 5.3 vCPU-hours."]}}